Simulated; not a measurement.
{"formula": "La3ScSe6", "space_group": "Pnnm", "property": "effective masses", "method": {"name": "r²SCAN+rVV10 without spin–orbit coupling or phonons, as the bare bands' conductivity masses, averaged over each edge's carriers at 300 K", "program": "The DFT code and BoltzTraP2 26.3.1", "known_error": "In our tests against HSE06 with spin–orbit coupling, r²SCAN's mean masses were 8% off for the electrons of 12 semiconductors and 13% off for the holes of nine, which were mostly too light."}, "notes": ["A carrier's mass is the harmonic mean over directions.", "The distance to the next band is the least at one k-point, among the states within 0.1 eV of the edge."], "caution": "The crystal's structure or ground state is in some doubt; see the notes after the results.", "structure": {"cell": {"a": 14.576, "b": 17.465, "c": 4.143}, "sites": [["La", "4g", 0.2461, 0.0992, 0], ["La", "4g", 0.3202, 0.8502, 0], ["La", "4g", 0.4501, 0.2831, 0], ["Sc", "2a", 0, 0, 0], ["Sc", "2c", 0, 0.5, 0], ["Se", "4g", 0.1027, 0.245, 0], ["Se", "4g", 0.125, 0.8949, 0], ["Se", "4g", 0.183, 0.4784, 0], ["Se", "4g", 0.1865, 0.7108, 0], ["Se", "4g", 0.4122, 0.5753, 0], ["Se", "4g", 0.4765, 0.1017, 0]], "relaxed_in": "r²SCAN+rVV10", "starting_structure": "a guess, made by putting other elements into another crystal's structure, and relaxing or resizing it with learned potentials"}, "values": {"electron_mass_mₑ": 0.5, "electron_masses_by_direction_mₑ": {"along c": 0.36, "along b": 0.59, "along a": 0.69}, "electron_density_of_states_mass_mₑ": 0.5, "effective_density_of_conduction_states_at_300_K_per_cm3": 8.9e+18, "conduction_bottom_at": "Γ", "distance_to_the_next_conduction_band_eV": 0.2, "hole_mass_mₑ": 0.5, "hole_masses_by_direction_mₑ": {"along b": 0.26, "along c": 0.84, "along a": 1.2}, "hole_density_of_states_mass_mₑ": 0.59, "effective_density_of_valence_states_at_300_K_per_cm3": 1.1e+19, "valence_top_at": "Γ", "distance_to_the_next_valence_band_eV": 0.12}, "ground_state": {"method": "r²SCAN+rVV10", "program": "dft", "energy_above_hull_meV_per_atom": 0, "magnetic_order": "none"}, "notes_on_the_results": {"notes": ["The remaining notes are on the crystal's structure and ground state.", "At its size, the gap in r²SCAN+rVV10 is typically 20 to 40% too narrow, by our tests, and can be under half the real one."]}, "run_times": {"this_property": ["r²SCAN+rVV10 single point with band energies, 6 runs (40 atoms, 24 k-points): from 71 s (bands at 18 k-points) to 7.4 min (bands at 320 k-points) on 16 vCPUs (Intel Xeon), summing to 20 min.", "BoltzTraP2, band interpolation and Boltzmann transport (40 atoms, 6 bands, 306 irreducible k-points): 6 s on 4 vCPUs (AMD EPYC).", "Together these used 5.4 vCPU-hours."]}}